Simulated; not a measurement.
{"formula": "CaSb2F12", "space_group": "P-1", "property": "dielectric response", "method": {"name": "r²SCAN perturbation theory for the field, and r²SCAN+rVV10 finite displacements for the vibrations, at 0 K", "program": "dft", "known_error": "In our tests against measurements, in r²SCAN, electronic permittivities of main-group and closed-shell compounds were typically 4% too high (65 crystals), and static ones under 20 were 4% off (85, mostly measured at room temperature)."}, "notes": ["The indices and the reflectance, at normal incidence, hold well below the gap and above the vibrations, and the polarisability is by Clausius and Mossotti's relation. A single permittivity is a mean over directions, and the single index and the reflectance follow from the mean electronic permittivity. The principal indices are listed lowest first, and the birefringence is their spread.", "Tensors have x along a and y in the plane of a and b, and a Born tensor is that of the atom at its site's listed position, with a row for each direction of the field. An element's sites are numbered in the structure's order.", "The listed frequencies are harmonic, at Γ and transverse, with each degenerate set given once. Stability away from Γ wasn't calculated.", "The values leave out spin–orbit coupling.", "The remaining notes are on the crystal's structure and ground state.", "The gap of a halide in r²SCAN+rVV10 is typically 25 to 35% too narrow, by our tests."], "values": {"static_permittivity": 4.8, "electronic_permittivity": 2.06, "ionic_permittivity": 2.74, "refractive_index": 1.44, "principal_refractive_indices": [1.434, 1.435, 1.438], "birefringence": 0.004, "reflectance_below_the_gap": 0.032, "electronic_polarisability_Å3_per_formula_unit": 13.3, "static_permittivity_tensor": [[4.53, -0.03, -0.23], [-0.03, 4.58, -0.26], [-0.23, -0.26, 5.3]], "electronic_permittivity_tensor": [[2.06, 0, 0], [0, 2.06, 0], [0, 0, 2.07]], "born_charges_e": [{"site": "Ca", "mean": 2.48, "tensor": [[2.38, -0.02, 0.16], [0.06, 2.67, 0.09], [-0.2, 0.09, 2.4]]}, {"site": "Sb", "mean": 4.08, "tensor": [[4.12, 0.03, -0.06], [-0.02, 3.95, -0.06], [0.12, -0.06, 4.18]]}, {"site": "F1", "mean": -0.78, "tensor": [[-0.92, -0.19, 0.02], [-0.19, -0.79, 0.04], [-0.02, 0.01, -0.64]]}, {"site": "F2", "mean": -0.78, "tensor": [[-0.72, 0.17, -0.08], [0.18, -0.85, 0.13], [-0.12, 0.17, -0.78]]}, {"site": "F3", "mean": -1.0, "tensor": [[-0.99, 0.26, 0.34], [0.26, -0.86, -0.28], [0.33, -0.29, -1.15]]}, {"site": "F4", "mean": -0.99, "tensor": [[-0.73, 0.11, -0.11], [0.08, -1.27, 0.48], [-0.09, 0.46, -0.97]]}, {"site": "F5", "mean": -0.76, "tensor": [[-0.7, 0.05, 0.17], [0.05, -0.64, -0.09], [0.18, -0.1, -0.95]]}, {"site": "F6", "mean": -1.01, "tensor": [[-1.23, -0.42, -0.35], [-0.38, -0.88, -0.27], [-0.31, -0.23, -0.9]]}], "infrared_active_frequencies_cm-1": [51, 73, 84, 158, 161, 176, 200, 214, 232, 255, 268, 274, 314, 327, 334, 514, 533, 596, 663, 671, 691], "permittivity_that_each_adds": [0.41, 0.07, 0.09, 0.2, 0.19, 0.17, 0.21, 0.22, 0.24, 0.12, 0.06, 0.09, 0.07, 0.13, 0.08, 0.07, 0.06, 0.1, 0.05, 0.06, 0.04], "other_optical_frequencies_cm-1": [64, 68, 78, 110, 118, 146, 188, 192, 202, 261, 275, 279, 298, 312, 329, 514, 533, 623, 663, 672, 701], "highest_polar_longitudinal_frequency_cm-1": 721}, "structure": {"cell": {"a": 5.076, "b": 5.645, "c": 8.608, "alpha": 105.23, "beta": 90.65, "gamma": 115.41}, "sites": [["Ca", "1a", 0, 0, 0], ["Sb", "2i", 0.2349, 0.4784, 0.7255], ["F", "2i", 0.1685, 0.741, 0.2862], ["F", "2i", 0.1938, 0.7225, 0.629], ["F", "2i", 0.2155, 0.7169, 0.9308], ["F", "2i", 0.2929, 0.2723, 0.8587], ["F", "2i", 0.2928, 0.2584, 0.5413], ["F", "2i", 0.3472, 0.2907, 0.216]], "relaxed_in": "r²SCAN+rVV10", "starting_structure": "a guess, made by putting other elements into another crystal's structure, and relaxing or resizing it with learned potentials"}, "ground_state": {"method": "r²SCAN+rVV10", "program": "dft", "energy_above_hull_meV_per_atom": 0, "magnetic_order": "none"}, "notes_on_the_results": {"notes": ["Light that passes straight through the layers has indices of 1.434 and 1.435, which differ by 0.001.", "For a field straight across the layers the static permittivity is 5.30. Of the 2.74 that the ions add to the mean permittivity, 0.41 comes from the vibration at 51 cm⁻¹ (kinetic energy 86% F and 14% Ca), 0.24 from that at 232 cm⁻¹ (79% F and 14% Ca) and 0.22 from that at 214 cm⁻¹ (56% F, 29% Ca and 15% Sb). The polar vibrations' mean frequency, weighted by what each adds and taken over inverse squares, is 110 cm⁻¹.", "The lowest optical vibration's kinetic energy is 86% F and 14% Ca, and the highest one's 82% F and 18% Sb.", "The structure's symmetry forbids piezoelectricity."]}, "run_times": {"this_property": ["r²SCAN+rVV10 finite-difference Γ-point phonons with their ground state (15 atoms, 48 k-points): 4.5 min on 16 vCPUs (Intel Xeon).", "r²SCAN DFPT permittivity and Born charges with their ground state (15 atoms, 48 k-points, further k-points of its own for the field's response): 14 s on 16 vCPUs (AMD EPYC).", "Together these used 75 vCPU-minutes."]}}